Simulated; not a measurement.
{"material": "perovskite SrTiO₃ with 4 Hf for Ti in 8 formula units, with its cations in a quasi-random order, stress-free", "wanted": "its energy against competing phases", "series": ["perovskite SrTiO₃ with 4 M for Ti in 8 formula units, with its cations in a quasi-random order, stress-free: M changes", "perovskite SrTiO₃ with n times 1 Hf for Ti, with its cations in a quasi-random order, stress-free: the share changes", "perovskite ATiO₃ with 4 Hf for Ti in 8 formula units, with its cations in a quasi-random order, stress-free: A changes", "perovskite SrMO₃ with 4 Hf for M in 8 formula units, with its cations in a quasi-random order, stress-free: M changes"], "method": "Plane-wave PAW DFT in VASP 6.6.1 (a patched build, r10), at 0 K and without spin, in a neutral periodic cell, Sr₈Ti₄Hf₄O₂₄. It has a cutoff of 600 eV, mostly the GW potentials, a correction for Pulay stress, and 8 k-points, moved a quarter of a step off Γ. Its cations' order is the one in that cell whose pair correlations are nearest to a random alloy's. The learned potential PET-MAD searched for distortions from 34 shaken starts, and PBEsol relaxed its lowest 3 minima and went on from the lowest. As the cell repeats, its added Hf atoms form an endless network of sites under 4 Å apart. Each functional relaxed the atoms and the lattice itself, and went on downhill wherever a vibration at Γ was unstable, alone or with a strain, whose stiffness was taken from the learned potential. So only distortions with this cell's period were tried. Each other phase has its own search and relaxations, in a cell and on a k-mesh of its own. HSE06's energies are for the r²SCAN+rVV10 structures, as PBEsol's on a fine k-mesh plus the hybrid's change from it on a coarse one.", "definitions": "A formula unit is that of the undoped host, SrTiO₃, with its share of any added or missing atoms. Energies have no zero-point or thermal part, and no surfaces. A cell's framework is the bonds of the cations on Ti's sites, up to 1.3 times each one's mean length. The cell counts as its phase while it keeps most of the ideal framework's bonds, gains few others, and keeps roughly its shape, so it may be tilted, distorted, or rebuilt around a dopant. Coordinations are Hoppe's effective ones. Other compounds of these elements, which weren't tried, may lie lower.", "known_errors": ["These energies have no check against measurements for such oxides.", "In four cases, finer k-meshes moved these energies by up to 1.5 meV per formula unit (6% of that difference), and HSE06's by up to 4 meV (1% of that one).", "A doped cell is one arrangement, and not an average over them. So the arrangement, and the cell's shape, can decide the sign of a change, and of a trend with the share.", "The learned potential slightly favours polar forms. Of the first 135 cells that were searched again from another seed, two ended lower, by 1 and 4 meV per formula unit. "], "a_formula_unit_could_split_into": {"perovskite SrTiO₃": 0.5, "perovskite SrHfO₃": 0.5}, "its energy over the compounds into which it could split, in meV per formula unit": {"r²SCAN+rVV10": 78.5, "PBEsol": 79.1, "LDA": 89.2, "HSE06": 78.9, "methods_agree_on_the_sign": "yes"}, "each_phase_in_r²SCAN+rVV10": {"perovskite": {"space_group": "Cc", "a_b_c_A": [4.005, 4.005, 3.969], "volume_per_formula_unit_A3": 63.65, "mean_bond_A_and_coordination": {"Sr": [2.727, 9.9], "Ti": [1.954, 5.6], "Hf": [2.06, 6.0]}, "framework's_bonds": {"ideal": 48, "lost": 0, "new": 0}, "largest_shift_from_an_ideal_site_A": 0.5, "HSE06_gap_eV": 4.13}, "perovskite SrTiO₃": {"space_group": "Cc", "a_b_c_A": [3.899, 3.899, 3.894], "volume_per_formula_unit_A3": 59.2, "mean_bond_A_and_coordination": {"Sr": [2.743, 11.7], "Ti": [1.949, 5.9]}, "framework's_bonds": {"ideal": 24, "lost": 0, "new": 0}, "largest_shift_from_an_ideal_site_A": 0.13, "HSE06_gap_eV": 3.49}, "perovskite SrHfO₃": {"space_group": "Pnma", "a_b_c_A": [4.078, 4.078, 4.071], "volume_per_formula_unit_A3": 67.69, "mean_bond_A_and_coordination": {"Sr": [2.687, 8.2], "Hf": [2.078, 6.0]}, "framework's_bonds": {"ideal": 24, "lost": 0, "new": 0}, "largest_shift_from_an_ideal_site_A": 0.41, "HSE06_gap_eV": 5.86}}, "run_times": ["a search with the learned potential PET-MAD, 3 runs (20 to 40 atoms): 61 to 158 s each on 16 vCPUs (AMD EPYC, Intel Xeon).", "PBEsol relaxation in VASP, 4 runs (40 atoms): 364 to 691 s each on 32 vCPUs (AMD EPYC, Intel Xeon).", "PBEsol forces on displaced atoms in VASP, 7 runs (40 atoms): 1,793 to 3,118 s each on 32 vCPUs (AMD EPYC, Intel Xeon).", "r²SCAN+rVV10 relaxation in VASP, 3 runs (40 atoms): 617 to 1,654 s each on 32 vCPUs (AMD EPYC, Intel Xeon).", "PBEsol permittivity and Born charges by perturbation theory in VASP, 2 runs (40 atoms): 1,926 to 2,145 s each on 32 vCPUs (AMD EPYC, Intel Xeon).", "r²SCAN+rVV10 forces on displaced atoms in VASP, 8 runs (40 atoms): 856 to 1,894 s each on 32 vCPUs (AMD EPYC, Intel Xeon).", "r²SCAN+rVV10 relaxation under constant forces in VASP, 5 runs (40 atoms): 1,365 to 1,859 s each on 32 vCPUs (AMD EPYC).", "r²SCAN+rVV10 levels on a fine mesh in VASP (40 atoms): 969 s on 32 vCPUs (AMD EPYC).", "PBEsol relaxation under constant forces in VASP, 2 runs (40 atoms): 261 to 1,153 s each on 32 vCPUs (Intel Xeon).", "PBEsol levels on a fine mesh in VASP, 2 runs (40 atoms): 539 to 874 s each on 32 vCPUs (AMD EPYC).", "LDA relaxation in VASP (40 atoms): 616 s on 32 vCPUs (AMD EPYC).", "LDA forces on displaced atoms in VASP, 4 runs (40 atoms): 355 to 887 s each on 32 vCPUs (AMD EPYC).", "LDA permittivity and Born charges by perturbation theory in VASP (40 atoms): 1,343 s on 32 vCPUs (AMD EPYC).", "LDA relaxation under constant forces in VASP, 3 runs (40 atoms): 630 to 1,229 s each on 32 vCPUs (AMD EPYC, Intel Xeon).", "LDA levels on a fine mesh in VASP (40 atoms): 783 s on 32 vCPUs (AMD EPYC).", "HSE06 single point in VASP, 3 runs (20 to 40 atoms): 371 to 1,763 s each on 32 vCPUs (AMD EPYC).", "dielectric-dependent hybrid single point in VASP (40 atoms): 968 s on 32 vCPUs (Intel Xeon).", "PBEsol relaxation in VASP, 4 runs (20 atoms): 121 to 316 s each on 16 vCPUs (AMD EPYC, Intel Xeon).", "PBEsol forces on displaced atoms in VASP, 4 runs (20 atoms): 451 to 1,289 s each on 16 vCPUs (AMD EPYC, Intel Xeon).", "r²SCAN+rVV10 relaxation in VASP, 3 runs (20 atoms): 293 to 1,237 s each on 16 vCPUs (AMD EPYC).", "PBEsol permittivity and Born charges by perturbation theory in VASP, 2 runs (20 atoms): 544 to 1,308 s each on 16 vCPUs (AMD EPYC).", "r²SCAN+rVV10 forces on displaced atoms in VASP, 5 runs (20 atoms): 593 to 840 s each on 16 vCPUs (AMD EPYC).", "LDA relaxation in VASP, 2 runs (20 atoms): 301 to 856 s each on 16 vCPUs (AMD EPYC).", "LDA forces on displaced atoms in VASP, 5 runs (20 atoms): 120 to 584 s each on 16 vCPUs (AMD EPYC).", "PBEsol levels on a fine mesh in VASP, 2 runs (20 atoms): 176 to 229 s each on 16 vCPUs (AMD EPYC)."]}